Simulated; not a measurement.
{"series": "Wet etching by H₂PO₄⁻, with 3 further water molecules: Si–OSiH₃, with OH or F on the centre", "what_changes": "the number of F groups on the centre", "about": "These values are gathered from the members' own records, and the series may have further members that aren't given here. A pair of members is compared in the methods that have both. The methods disagree on it if two put it in opposite orders, each by more than any stated margin, and it's otherwise too close to tell if one is within that margin. Signs are counted likewise. A percentage is null where the mean size is within the margin. Agreement between methods doesn't show that they're right.", "quantities": [{"quantity": "the free-energy barrier at 25 °C, in kJ/mol, as the largest rise from the separate reactants, their complex or an intermediate", "methods_and_checks": ["Each cluster is a free molecule, whose name gives the bond that breaks after a dash, or as atoms 1 and 2 of its SMILES, and one step's rate isn't a film's etch rate. The functionals' values are def2-TZVPD single points by PySCF 2.15.1, in SMD water unless another continuum is named, on B3LYP-D4's structures, which a learned potential proposed, and with B3LYP-D4's vibrations. Any CCSD(T) is Psi4 1.11's DLPNO, with MP2's correction to the basis limit and ωB97M-V's solvation. The separate reactants are the cluster alone, and the etchant with its waters, each at 1 mol/L but for water, which is pure. Every method's barrier is along the path whose top is the lowest found by ωB97M-V, though it may start from a minimum beside that path, and every method's highest free energy is on that same path, which needn't be the lowest by the other methods. These calculations missed their check against measurements. ωB97M-V's barriers are 13 kJ/mol (17%) off on average for molecules in water, and order 49 of 53 clearly different pairs rightly, but its differences are about as far off as the measured ones are large. Against films' etch rates it's 27 kJ/mol (30%) off for Si, Ge and their compounds, and 44 (54%) too low for metals' oxides. It orders only 24 of 35 clear pairs of films rightly, and wrongly makes nitride faster than silica in dilute HF, and Ge slower than Si in H₂O₂."], "members": [{"member": "Si(OH)₃–OSiH₃", "note": "Associative.", "ωB97M-V": 61.8, "PBE0-D3(BJ)": 65.4, "r²SCAN-D4": 62.1, "LC-ωPBE-D3(BJ)": 64.2}, {"member": "Si(OH)₂F–OSiH₃", "note": "Associative.", "ωB97M-V": 44.4, "PBE0-D3(BJ)": 47.5, "r²SCAN-D4": 44.0, "LC-ωPBE-D3(BJ)": 46.3, "ωB97M-V in C-PCM": 40.4}, {"member": "Si(OH)F₂–OSiH₃", "note": "Associative.", "ωB97M-V": 37.8, "PBE0-D3(BJ)": 32.9, "r²SCAN-D4": 31.1, "LC-ωPBE-D3(BJ)": 32.8, "ωB97M-V in C-PCM": 35.2}, {"member": "SiF₃–OSiH₃", "note": "Associative.", "ωB97M-V": 28.5, "PBE0-D3(BJ)": 30.0, "r²SCAN-D4": 29.8, "LC-ωPBE-D3(BJ)": 30.7, "ωB97M-V in C-PCM": 28.5}]}, {"quantity": "the path's highest free energy above the separate reactants at 25 °C, in kJ/mol", "methods_and_checks": ["Each cluster is a free molecule, whose name gives the bond that breaks after a dash, or as atoms 1 and 2 of its SMILES, and one step's rate isn't a film's etch rate. The functionals' values are def2-TZVPD single points by PySCF 2.15.1, in SMD water unless another continuum is named, on B3LYP-D4's structures, which a learned potential proposed, and with B3LYP-D4's vibrations. Any CCSD(T) is Psi4 1.11's DLPNO, with MP2's correction to the basis limit and ωB97M-V's solvation. The separate reactants are the cluster alone, and the etchant with its waters, each at 1 mol/L but for water, which is pure. Every method's barrier is along the path whose top is the lowest found by ωB97M-V, though it may start from a minimum beside that path, and every method's highest free energy is on that same path, which needn't be the lowest by the other methods. These calculations missed their check against measurements. ωB97M-V's barriers are 13 kJ/mol (17%) off on average for molecules in water, and order 49 of 53 clearly different pairs rightly, but its differences are about as far off as the measured ones are large. Against films' etch rates it's 27 kJ/mol (30%) off for Si, Ge and their compounds, and 44 (54%) too low for metals' oxides. It orders only 24 of 35 clear pairs of films rightly, and wrongly makes nitride faster than silica in dilute HF, and Ge slower than Si in H₂O₂."], "members": [{"member": "Si(OH)₃–OSiH₃", "ωB97M-V": 61.8, "PBE0-D3(BJ)": 63.8, "r²SCAN-D4": 59.5, "LC-ωPBE-D3(BJ)": 64.2}, {"member": "Si(OH)₂F–OSiH₃", "ωB97M-V": 44.4, "PBE0-D3(BJ)": 45.7, "r²SCAN-D4": 40.9, "LC-ωPBE-D3(BJ)": 46.3, "ωB97M-V in C-PCM": 40.4}, {"member": "Si(OH)F₂–OSiH₃", "ωB97M-V": 36.1, "PBE0-D3(BJ)": 32.3, "r²SCAN-D4": 26.8, "LC-ωPBE-D3(BJ)": 30.7, "ωB97M-V in C-PCM": 30.2}, {"member": "SiF₃–OSiH₃", "ωB97M-V": 23.3, "PBE0-D3(BJ)": 25.8, "r²SCAN-D4": 21.6, "LC-ωPBE-D3(BJ)": 24.6, "ωB97M-V in C-PCM": 27.4}]}]}